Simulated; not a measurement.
{"reaction": "SiH(N(CH3)2)3 + Si2H6 → CH3N(CH3)Si(N(CH3)2)(SiH3)N(CH3)CH3 + SiH4", "what": "Silylation in the gas: H on Si changes places with SiH3 on the Si of Si2H6.", "about": "One reaction of two uncharged molecules in the gas. The first is a precursor for atomic layer or chemical vapour deposition, a fragment of one or the product of its earlier exchanges, and the other a co-reactant, etchant, by-product or radical that it may meet. Such reactions run where doses overlap, and are only analogues of those on a surface. The reaction was listed by rule, so the same pair may react faster in another way, and its molecules may never have been made. Each is taken as a monomer, though some, such as BH3 and many of Al's, dimerise. Formulas show which atoms are joined, and no multiple bonds.", "method": {"program": "PySCF 2.15.1, in Gaussian basis sets with density fitting. Elements beyond Kr have scalar-relativistic core potentials, and lighter ones no relativity.", "search": "The learned potential OrbMol-v2 searched each molecule's shapes, conformers and spins. It sought the path from random guesses with the bonds half made, and by drawing the free molecules together, and followed each saddle down on both sides. Isomers of one complex are taken to interconvert freely.", "structures": "The lowest few forms of each molecule and the lowest path's saddles were relaxed in ωB97X-D3(BJ), in def2-TZVP with def2-SVP on C and H. So were that path's intermediates, and the reactants' complex and the deepest one where the potential binds them by over 34 kJ/mol, in one whole spin. That functional also gave the harmonic vibrations (by finite differences), the dipoles, the Mayer bond orders and the Hirshfeld charges, whose free atoms are spherical, spin-restricted Hartree–Fock ones.", "energies": "Single points on those structures in def2-TZVPD, with no counterpoise correction. ωB97M-V is the main method, and each molecule has the spin that is lowest in it. Open shells are unrestricted, and so is a singlet saddle, pair's complex or molecule with a partly filled d shell, where ωB97X-D3(BJ) finds that lower. Those states were tested for stability only in that functional, from which the others start. The d⁰ molecules of Cr, Ru and Os were tested too, unless a doubt says otherwise, but are taken as open shells only where all four functionals prefer that by 8 kJ/mol or more, since exact exchange favours it. Other singlet molecules are restricted and untested. r²SCAN has no exact exchange, and usually puts barriers too low. Spin–orbit coupling is left out, but for the levels of free O, OH and halogen atoms, which are from separate first-order PBE0 runs in our DFT code.", "thermal_terms": "Ideal gases at 1 bar, of rigid rotors with unscaled harmonic vibrations, each in one conformer. The entropy of modes under about 100 cm⁻¹ is damped by Grimme's formula. All the methods share these terms.", "rates": "Transition-state theory from the free reactants over each saddle, with Eckart's tunnelling. That is in series with their meeting, as hard spheres 5 Å across, and with the products' parting, by detailed balance with such a meeting (or for a single product, with its falling apart at kT/h). They're forward rates, in the limit of high pressure, with any complex in a steady state. An error of 10 kJ/mol changes one eightfold at 300 °C. The shared entropies' error can be tenfold too, and isn't in the spread."}, "known_errors": ["Against measurements on small molecules, ωB97M-V missed three of our five marks. Its reaction enthalpies are off by 7 kJ/mol on average (8%) in 27 cases with no transition metal, which passed, and by 20 (24%) in 14 with one, which missed. Its 16 rates of abstraction are off threefold on average, which passed. Its 12 other rates are off twentyfold, and their changes between like cases by 106%, which missed. The worst are its only two of transition metals: Ti(NMe2)4 with NH3 is ten million times too slow, for no known reason, and Fe(CO)4 with H2, which changes spin, 20,000 times too fast. Its 20 activation energies are off by 7 kJ/mol (42%), which missed. In that order CCSD(T), which lacks that Ti case, is off by 6%, 16%, elevenfold, eightfold and 21%. Four more cases have no calculated rate. Nearly all the rates are of silanes and germanes, and none is of Mo, W, Ru, Rh or Ir, nor of an exchange between centres, a silylation, an addition to an oxo or a transfer of O.", "In 47 random cases with a rate, most of them small, a separate search from other random starts gave one over ten times higher in 1 (2%), by 300,000 times, and over ten times lower in 2.", "DFT refines only the potential's lowest saddle for a stage, unless that fails. "], "molecules": {"SiH(N(CH3)2)3": {"spin": "singlet", "reacting_bonds": ["Si–H 1.49 Å, order 0.97"], "charges_e": ["Si +0.41"], "dipole_D": 1.03, "symmetry_number": 3}, "Si2H6": {"spin": "singlet", "reacting_bonds": ["Si–Si 2.33 Å, order 0.95"], "charges_e": ["Si +0.20"], "dipole_D": 0.0, "symmetry_number": 6}, "CH3N(CH3)Si(N(CH3)2)(SiH3)N(CH3)CH3": {"spin": "singlet", "reacting_bonds": ["Si–Si 2.34 Å, order 0.95"], "charges_e": ["Si +0.35"], "dipole_D": 1.64, "symmetry_number": 1}, "SiH4": {"spin": "singlet", "reacting_bonds": ["Si–H 1.48 Å, order 0.96"], "charges_e": ["Si +0.29"], "dipole_D": 0.0, "symmetry_number": 12}}, "reaction_enthalpy_at_298_K_kJ_mol": {"ωB97M-V": 6.6, "PW6B95-D3(BJ)": 5.1, "PBE0-D3(BJ)": 6.3, "r²SCAN-D4": 7.2, "range": "2.1 kJ/mol, of values near zero", "signs": "agree"}, "of_which_zero_point_kJ_mol": -2.8, "reaction_entropy_at_298_K_J_mol_K": -7.5, "ωB97M-V_reaction_free_energy_at_1_bar_kJ_mol": {"100 °C": 9.7, "200 °C": 10.8, "300 °C": 12.0, "400 °C": 13.3}, "paths": [{"whole_spin": "singlet", "tries": 300, "path": "The lowest that one search found. A lower one may exist.", "another_search": "Those tries were in two searches, of which the other gave a path that DFT didn't confirm whole.", "stages": [{"saddle_between": "the reactants' complex and the products' complex, by descents in DFT", "imaginary_mode_cm-1": "464i", "enthalpy_over_the_free_reactants_at_298_K_kJ_mol": {"ωB97M-V": 247.5, "PW6B95-D3(BJ)": 229.8, "PBE0-D3(BJ)": 232.6, "r²SCAN-D4": 235.1, "range": "17.7 kJ/mol, 7% of their mean size", "signs": "agree"}, "of_which_zero_point_kJ_mol": 3.3, "entropy_at_298_K_J_mol_K": -170.2, "parting": ["Si–H 1.93 Å, order 0.29", "Si–Si 2.61 Å, order 0.59"], "forming": ["Si–Si 2.86 Å, order 0.34", "Si–H 1.58 Å, order 0.58"], "other_bonds_between_the_two": ["Si–H 1.90 Å, order 0.28"], "charge_on_the_first_reactants_atoms_e": 0.21, "structure_Å": "C 0.00 0.00 0.00; H 0.14 -1.08 0.17; H -1.06 0.17 -0.25; H 0.21 0.52 0.95; N 0.87 0.51 -1.05; C 2.26 0.62 -0.64; H 2.75 -0.36 -0.53; H 2.82 1.22 -1.37; H 2.32 1.14 0.33; Si 0.29 0.65 -2.65; H -0.96 -0.75 -2.23; N 1.62 1.17 -3.62; C 1.30 1.94 -4.81; H 0.47 2.64 -4.61; H 1.00 1.29 -5.66; H 2.17 2.53 -5.13; C 2.76 0.30 -3.85; H 2.95 -0.35 -2.99; H 3.67 0.91 -4.03; H 2.61 -0.35 -4.73; N -1.03 1.73 -2.74; C -2.26 1.52 -3.47; H -2.27 0.54 -3.96; H -3.13 1.58 -2.80; H -2.39 2.29 -4.26; C -0.95 3.00 -2.05; H -0.98 3.85 -2.76; H -0.02 3.07 -1.47; H -1.79 3.12 -1.34; Si -0.11 -1.82 -4.03; H 0.76 -2.08 -5.24; H 0.92 -1.73 -2.92; H -0.37 -0.30 -4.15; Si -2.09 -1.86 -2.33; H -2.81 -1.23 -1.16; H -1.76 -3.22 -1.83; H -3.14 -1.86 -3.37"}]}], "rates": {"caution": "Some of these results are doubtful; see the notes after them.", "°C": [100, 200, 300, 400], "log10_rate_constant_cm3_per_molecule_and_s": {"ωB97M-V": [-50.0, -42.5, -37.6, -34.2], "PW6B95-D3(BJ)": [-47.5, -40.6, -36.0, -32.8], "PBE0-D3(BJ)": [-47.9, -40.9, -36.3, -33.0], "r²SCAN-D4": [-48.2, -41.1, -36.5, -33.2], "range": [2.5, 1.9, 1.6, 1.4]}, "ωB97M-V_log10_chance_per_collision": [-40.5, -33.1, -28.3, -24.8], "ωB97M-V_limited_at_300_°C_by": "a saddle", "ωB97M-V_tunnelling_factor_at_the_highest_saddle": [1.1, 1.1, 1.1, 1.0], "notes_on_the_results": {"caution": ["The other search's path has no rate, and may lie lower, so the real rate may be far higher than the one given."]}}, "doubts": ["Some of these results are doubtful; see the notes after them."], "notes_on_the_results": {"doubts": ["The other search's path has no rate, and may lie lower, so the real rate may be far higher than the one given."]}, "run_times": ["search over shapes, conformers and spins, with the learned potential OrbMol-v2, 2 runs (29 to 32 atoms): 83 to 134 s each on 16 vCPUs (AMD EPYC).", "ωB97X-D3(BJ) relaxations and vibrations, and single points in four functionals, in PySCF, 2 runs (29 to 32 atoms): 1,733 to 2,778 s each on 16 vCPUs (AMD EPYC).", "search over shapes, conformers and spins, with the learned potential OrbMol-v2, 2 runs (5 to 8 atoms): 13 to 16 s each on 4 vCPUs (Intel Xeon).", "ωB97X-D3(BJ) relaxations and vibrations, and single points in four functionals, in PySCF, 2 runs (5 to 8 atoms): 24 to 60 s each on 4 vCPUs (AMD EPYC).", "search for a reaction's path, with the learned potential OrbMol-v2, 2 runs (37 atoms): 3,917 to 6,079 s each on 16 vCPUs (AMD EPYC).", "ωB97X-D3(BJ) saddle search and vibrations, and single points in four functionals, in PySCF (37 atoms): 11,962 s on 16 vCPUs (AMD EPYC).", "a saddle search in PySCF, with no result as it passed its time limit: 60,004 s on 16 vCPUs (AMD EPYC).", "ωB97X-D3(BJ) saddle search and vibrations, and single points in four functionals, in PySCF (37 atoms): 39,243 s on 32 vCPUs (Intel Xeon)."]}